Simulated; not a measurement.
{"material": "P4₂/nmc HfO₂(100) on Ia-3 Y₂O₃(110)", "family": "junctions of semiconductors and insulators", "design": {"substrate": "Y2O3", "film": "HfO2 P4_2/nmc", "fit": 1}, "method": "One abrupt interface between two stoichiometric slabs in vacuum, at 0 K, with the film strained to the substrate. Indices are on the axes of each space group's standard setting. Each crystal was relaxed beforehand in r²SCAN+rVV10 in VASP. The learned potential PET-MAD ranked its faces and endings, and with D3 chose the arrangement, and but for magnetic metals and some other magnets set the film's thinning and inner displacements and each slab's far face, which DFT holds as they are. r²SCAN+rVV10 in our DFT code (PAW, 480 eV, dipole correction) relaxed up to 6 Å on each side of the interface, and the same atoms of each slab alone, for up to three pairs of endings. The values are those of the pair with the highest work of separation less the cost of its two cuts, which is the potential's less what the bare slabs gain in DFT. Band edges are those of the unstrained bulk crystals in HSE06, plus any spin–orbit shift from r²SCAN in VASP, lined up by the atoms' potentials in each slab's middle, and followed to the interface along any field there.", "check_against_measurements": {"summary": "The valence offsets were compared with published measurements on 103 pairs, whatever face was measured, and the conduction offsets on 40, many of them derived from measured gaps. They were 0.91 and 0.93 eV off (root mean square). Half of the valence offsets were within 0.38 eV, but 19 missed by over 1 eV, and the worst by 3.9 eV. Sorted afterwards, those with a face that is said to be made neutral by a partly filled plane, or with a warning of a field, did no better than predicting no change, and those with a gap of over 6 eV were about 1.2 eV off. The work and the dipole are unchecked. About a fifth of the library was added after this comparison: most of its magnets, ordered alloys and semimetals, every crystal of over 24 atoms, and those with Pr, Nd or a noble gas.", "properties": {"valence offset": {"bar": "missed, with a mean error in a change of 0.92 eV, against a bar of 0.35 and 1.76 for predicting no change", "least_change_taken_as_resolved": "0.95 eV"}, "conduction offset": {"bar": "missed, with a mean error in a change of 0.70 eV, against a bar of 0.35 and 1.42 for predicting no change", "least_change_taken_as_resolved": "0.95 eV"}}}, "warnings": ["Only those faces of Y₂O₃ that have small cells were tried, so it may have one of lower energy.", "Nothing tests how far the two crystals would react in time, or whether this interface could be grown. Other faces, endings or oxygen contents can give very different values."], "substrate": {"formula": "Y2O3", "space_group": "Ia-3", "lattice_lengths_A": [10.585, 10.585, 10.585], "face": "(110)", "cells_in_the_ending": 1, "outer_planes_before_relaxing": "YO₃, Y₃O₂ at 0.4 Å, O at 0.6 Å, Y₃O₃ at 2.1 Å", "on_the_relaxed_bare_face": "each element's outermost atom lies at a depth of 0.0 Å for O and 0.2 Å for Y", "hse06_gap_eV": 5.68, "r2scan_rvv10_gap_without_spin_orbit_coupling_eV": 4.61, "spin_orbit_coupling_included": true, "bare_ionisation_energy_eV": 6.1, "bare_electron_affinity_eV": 0.42}, "film": {"formula": "HfO2", "space_group": "P4_2/nmc", "lattice_lengths_A": [3.564, 3.564, 5.152], "face": "(100)", "cells_in_the_ending": 1, "outer_planes_before_relaxing": "HfO₂, HfO₂ at 1.8 Å", "on_the_relaxed_bare_face": "each element's outermost atom lies at a depth of 0.0 Å for O and 0.3 Å for Hf", "note": "The lattice lengths are the unstrained crystal's, and the bare levels the strained film's.", "hse06_gap_eV": 6.3, "r2scan_rvv10_gap_without_spin_orbit_coupling_eV": 5.16, "spin_orbit_coupling_included": true, "bare_ionisation_energy_eV": 6.94, "bare_electron_affinity_eV": 0.64}, "fit": "4 cells of HfO₂(100) on 1 of Y₂O₃(110), with [021] along [1-1-1], in 79.2 Å² and 232 atoms; the film is strained by +5.0% and +2.7% in the plane and −3.1% along its normal", "values": {"valence_offset_eV": 0.41, "conduction_offset_eV": 1.04, "work_of_separation_J_per_m2": 3.24, "shortest_distance_across_A": 2.08, "interface_dipole_eV": 1.26, "alignment": "staggered (type II), with the lower conduction edge in Y₂O₃ and the higher valence edge in HfO₂"}, "standard_errors": {"valence_offset_eV": 0.02, "conduction_offset_eV": 0.02, "interface_dipole_eV": 0.11, "shortest_distance_across_A": 0.01}, "definitions": {"valence_offset_eV": "The film's valence edge less the substrate's.", "conduction_offset_eV": "The film's conduction edge less the substrate's.", "work_of_separation_J_per_m2": "The energy to part the interface into two relaxed slabs, with the film still strained.", "shortest_distance_across_A": "The shortest distance between an atom of the substrate and one of the film.", "interface_dipole_eV": "How far joining raises the film's levels against the substrate's, from where a common vacuum level puts them.", "standard_errors": "Rough allowances for tied endings, a field in a slab, charge in r²SCAN's bands or a semimetal's gap on the k-mesh. They aren't statistical, and leave out the method's own error."}, "search": ["the learned potential PET-MAD, with D3's dispersion, relaxed 32 placings of 2 pairs of endings, and has a work of separation of 3.30 J/m² for this one", "Y₂O₃ ends, before relaxing and in one cell of its face, in YO₃, Y₃O₂ at 0.4 Å, O at 0.6 Å, Y₃O₃ at 2.1 Å", "HfO₂ ends, before relaxing and in one cell of its face, in HfO₂, HfO₂ at 1.8 Å"], "other_endings": ["in the same DFT with Y₂O₃ ending in Y₃O₃, YO₃ at 0.4 Å, YO₃ at 1.9 Å, Y₃O₂ at 2.2 Å, which ranks 0.01 J/m² behind: valence offset +0.46 eV, conduction offset +1.08 eV, dipole +1.48 eV and work of separation 3.23 J/m², with a bare ionisation energy of 5.92 eV for Y₂O₃ and Hf–O nearest across (its joined cell's furthest atom, of O, moved 0.48 Å)", "another pair of endings ties with the first, in this ranking or in the potential's alone, so its values could have come first"], "bonding": "shortest distance across 2.08 Å (Hf–O, the film's atom first); contacts within 1.17 times their covalent radii and 0.7 Å of both atoms' shortest: Hf–O 7.6 per nm² at 2.08–2.27 Å, O–Y 10.1 per nm² at 2.16–2.38 Å", "structure": {"cell_A": [[9.167, 0.0, 0.0], [-3.056, 8.643, 0.0], [0.0, 0.0, 50.4]], "symbols": "Y O O O Y Y O O O Y O Y O O Y Y O O Y O Y O O O Y Y O O O Y O Y O O Y Y O O Y O Y O O O Y Y O O O Y O Y O O Y Y O O Y O Y O O O Y Y O O O Y O Y O O Y Y O O Y O Y O O O Y Y O O O Y O Y O O Y Y O O Y O Hf O O Hf O O Hf O O Hf O O Hf O O Hf O O Hf O O Hf O O Hf O O Hf O O Hf O O Hf O O Hf O O Hf O O Hf O O Hf O O Hf O O Hf O O Hf O O Hf O O Hf O O Hf O O Hf O O Hf O O Hf O O Hf O O Hf O O Hf O O Hf O O Hf O O Hf O O Hf O O Hf O O Hf O O Hf O O Hf O O Hf O O Hf O O Hf O O Hf O O Hf O O Hf O O Hf O O Hf O O", "substrate_atoms": 100, "positions_from_the_learned_potential_A": [[1.74, 5.12, 7.19], [5.42, 8.01, 7.16], [5.15, 0.82, 7.15], [3.93, 5.14, 7.23], [4.38, 2.93, 7.4], [-1.75, 7.26, 7.41], [6.49, 3.27, 7.54], [2.05, 3.07, 7.48], [-0.43, 5.52, 7.36], [7.31, 1.18, 7.57], [-0.76, 8.55, 8.77], [4.39, 6.61, 8.77], [2.04, 6.4, 8.9], [-0.49, 2.27, 9.06], [-1.5, 4.28, 9.02], [1.5, 8.62, 9.09], [6.6, 6.33, 9.18], [4.02, 2.17, 9.42], [1.69, 2.01, 9.38], [6.79, 0.09, 9.43], [-1.33, 7.4, 10.79], [6.59, 3.25, 10.84], [4.07, 5.61, 10.82], [-0.47, 5.26, 10.92], [1.73, 5.68, 11.02], [7.82, 1.37, 11.0], [2.05, 3.47, 11.09], [0.84, 7.84, 11.16], [0.85, 0.79, 11.18], [4.4, 3.39, 11.24], [3.92, 8.64, 12.55], [7.44, 4.46, 12.63], [-2.33, 6.71, 12.63], [3.78, 1.84, 12.79], [4.58, 6.48, 12.87], [1.53, 2.16, 12.87], [-0.73, 2.48, 12.95], [2.33, 6.25, 13.11], [1.73, 8.5, 13.11], [5.25, 4.33, 13.19], [7.84, 0.94, 14.5], [2.19, 3.52, 14.58], [-0.86, 5.12, 14.58], [0.99, 0.85, 14.66], [-1.73, 7.28, 14.74], [4.38, 2.96, 14.74], [0.47, 7.7, 14.82], [5.12, 7.38, 14.9], [5.64, 1.08, 14.9], [1.33, 5.54, 14.98], [5.38, 4.23, 16.29], [1.33, 2.3, 16.37], [8.17, 2.12, 16.37], [2.58, 6.62, 16.53], [4.58, 0.0, 16.61], [-1.53, 4.32, 16.61], [3.53, 2.02, 16.69], [-2.06, 6.52, 16.85], [4.78, 6.34, 16.85], [0.73, 4.41, 16.93], [4.78, 3.1, 18.24], [0.47, 7.56, 18.32], [0.99, 1.27, 18.33], [5.64, 0.94, 18.4], [7.84, 1.36, 18.48], [1.73, 5.68, 18.48], [5.12, 7.79, 18.57], [6.97, 3.52, 18.64], [3.92, 5.13, 18.65], [-1.73, 7.7, 18.73], [0.87, 4.34, 20.04], [4.38, 0.14, 20.13], [3.77, 2.39, 20.09], [6.84, 6.17, 20.28], [1.52, 2.18, 20.32], [4.58, 6.49, 20.38], [2.34, 6.81, 20.46], [8.44, 1.92, 20.59], [-1.31, 4.18, 20.57], [2.19, 0.01, 20.7], [1.74, 5.3, 22.03], [5.26, 7.81, 22.13], [5.17, 0.79, 22.14], [4.05, 5.22, 22.19], [4.38, 3.02, 22.15], [-1.71, 7.26, 22.21], [6.59, 3.36, 22.25], [2.01, 3.09, 22.32], [-0.46, 5.38, 22.38], [7.38, 1.17, 22.43], [-0.77, 8.49, 23.91], [4.42, 6.65, 24.03], [2.05, 6.37, 24.06], [-0.52, 2.15, 24.05], [7.67, 4.22, 24.04], [4.56, 0.05, 24.29], [6.69, 6.28, 24.15], [4.0, 2.47, 24.22], [1.7, 2.02, 24.23], [6.81, 0.18, 24.4], [-1.54, 8.05, 42.99], [0.54, 1.21, 43.25], [5.7, 7.42, 43.25], [1.53, 2.5, 41.71], [2.45, 0.6, 41.54], [-1.73, 6.84, 41.44], [-1.57, 7.84, 39.66], [0.5, 0.96, 39.66], [5.33, 7.23, 39.81], [1.54, 2.23, 38.03], [2.51, 0.37, 38.03], [-2.08, 6.83, 38.03], [-1.47, 7.7, 36.3], [0.62, 0.93, 36.3], [5.21, 7.42, 36.3], [1.54, 2.23, 34.57], [2.51, 0.37, 34.57], [-2.08, 6.83, 34.57], [-1.47, 7.7, 32.85], [0.62, 0.93, 32.85], [5.21, 7.42, 32.85], [1.54, 2.23, 31.12], [2.51, 0.37, 31.12], [-2.08, 6.83, 31.12], [-1.39, 7.64, 29.34], [0.58, 0.88, 29.35], [5.17, 7.38, 29.32], [1.63, 2.17, 27.67], [2.65, 0.44, 28.01], [-1.97, 6.76, 27.55], [-1.54, 7.38, 25.66], [0.88, 0.8, 26.03], [5.34, 7.55, 25.96], [1.52, 5.89, 42.99], [0.54, 7.7, 43.25], [-0.41, 5.26, 43.25], [4.59, 0.34, 41.71], [2.45, 7.08, 41.54], [1.33, 4.68, 41.44], [1.48, 5.68, 39.66], [0.5, 7.44, 39.66], [-0.78, 5.07, 39.81], [4.59, 0.07, 38.03], [2.51, 6.85, 38.03], [0.97, 4.67, 38.03], [1.59, 5.54, 36.3], [0.62, 7.41, 36.3], [-0.9, 5.26, 36.3], [4.59, 0.07, 34.57], [2.51, 6.85, 34.57], [0.97, 4.67, 34.57], [1.59, 5.54, 32.85], [0.62, 7.41, 32.85], [-0.9, 5.26, 32.85], [4.59, 0.07, 31.12], [2.51, 6.85, 31.12], [0.97, 4.67, 31.12], [1.71, 5.44, 29.44], [0.7, 7.31, 29.42], [-1.08, 5.3, 29.39], [1.58, 8.54, 27.71], [2.65, 6.69, 27.52], [0.8, 4.86, 27.76], [1.66, 5.53, 26.01], [0.58, 7.43, 26.08], [-0.59, 5.22, 25.75], [7.63, 1.57, 42.99], [6.65, 3.38, 43.25], [5.7, 0.94, 43.25], [-1.52, 4.66, 41.71], [-0.61, 2.76, 41.54], [7.44, 0.36, 41.44], [7.6, 1.35, 39.66], [6.61, 3.12, 39.66], [5.33, 0.75, 39.81], [-1.52, 4.4, 38.03], [-0.55, 2.53, 38.03], [7.08, 0.35, 38.03], [7.7, 1.22, 36.3], [6.73, 3.09, 36.3], [5.21, 0.94, 36.3], [-1.52, 4.4, 34.57], [-0.55, 2.53, 34.57], [7.08, 0.35, 34.57], [7.7, 1.22, 32.85], [6.73, 3.09, 32.85], [5.21, 0.94, 32.85], [-1.52, 4.4, 31.12], [-0.55, 2.53, 31.12], [7.08, 0.35, 31.12], [7.72, 1.17, 29.36], [6.8, 3.04, 29.38], [5.15, 1.0, 29.38], [-1.33, 4.41, 27.58], [-0.5, 2.5, 27.51], [6.98, 0.43, 27.6], [7.94, 1.08, 25.91], [6.69, 3.08, 25.76], [4.83, 1.13, 26.18], [4.58, 3.73, 42.99], [3.6, 5.54, 43.25], [2.65, 3.1, 43.25], [4.59, 6.82, 41.71], [5.5, 4.92, 41.54], [4.39, 2.52, 41.44], [4.54, 3.52, 39.66], [3.56, 5.28, 39.66], [2.27, 2.91, 39.81], [4.59, 6.56, 38.03], [5.57, 4.69, 38.03], [4.03, 2.51, 38.03], [4.64, 3.38, 36.3], [3.67, 5.25, 36.3], [2.16, 3.1, 36.3], [4.59, 6.56, 34.57], [5.57, 4.69, 34.57], [4.03, 2.51, 34.57], [4.64, 3.38, 32.85], [3.67, 5.25, 32.85], [2.16, 3.1, 32.85], [4.59, 6.56, 31.12], [5.57, 4.69, 31.12], [4.03, 2.51, 31.12], [4.77, 3.35, 29.42], [3.73, 5.19, 29.44], [1.91, 3.18, 29.41], [4.77, 6.44, 27.56], [5.68, 4.62, 27.65], [3.73, 2.86, 27.75], [4.67, 3.22, 26.03], [3.89, 5.19, 25.76], [1.87, 3.4, 25.89]], "relaxed_positions_A": [[1.74, 5.12, 7.19], [5.42, 8.01, 7.16], [5.15, 0.82, 7.15], [3.93, 5.14, 7.23], [4.38, 2.93, 7.4], [-1.75, 7.26, 7.41], [6.49, 3.27, 7.54], [2.05, 3.07, 7.48], [-0.43, 5.52, 7.36], [7.31, 1.18, 7.57], [-0.76, 8.55, 8.77], [4.39, 6.61, 8.77], [2.04, 6.4, 8.9], [-0.49, 2.27, 9.06], [-1.5, 4.28, 9.02], [1.5, 8.62, 9.09], [6.6, 6.33, 9.18], [4.02, 2.17, 9.42], [1.69, 2.01, 9.38], [6.79, 0.09, 9.43], [-1.33, 7.4, 10.79], [6.59, 3.25, 10.84], [4.07, 5.61, 10.82], [-0.47, 5.26, 10.92], [1.73, 5.68, 11.02], [7.82, 1.37, 11.0], [2.05, 3.47, 11.09], [0.84, 7.84, 11.16], [0.85, 0.79, 11.18], [4.4, 3.39, 11.24], [3.92, 8.64, 12.55], [7.44, 4.46, 12.63], [-2.33, 6.71, 12.63], [3.78, 1.84, 12.79], [4.58, 6.48, 12.87], [1.53, 2.16, 12.87], [-0.73, 2.48, 12.95], [2.33, 6.25, 13.11], [1.73, 8.5, 13.11], [5.25, 4.33, 13.19], [7.84, 0.94, 14.5], [2.19, 3.52, 14.58], [-0.86, 5.12, 14.58], [0.99, 0.85, 14.66], [-1.73, 7.28, 14.74], [4.38, 2.96, 14.74], [0.47, 7.7, 14.82], [5.12, 7.38, 14.9], [5.64, 1.08, 14.9], [1.33, 5.54, 14.98], [5.38, 4.23, 16.29], [1.33, 2.3, 16.37], [8.17, 2.12, 16.37], [2.58, 6.62, 16.53], [4.58, 0.0, 16.61], [-1.53, 4.32, 16.61], [3.53, 2.02, 16.69], [-2.06, 6.52, 16.85], [4.78, 6.34, 16.85], [0.73, 4.41, 16.93], [4.78, 3.1, 18.24], [0.47, 7.56, 18.32], [0.99, 1.27, 18.33], [5.64, 0.94, 18.4], [7.84, 1.36, 18.48], [1.73, 5.68, 18.48], [5.12, 7.79, 18.57], [6.97, 3.52, 18.64], [3.92, 5.13, 18.65], [-1.73, 7.7, 18.73], [0.87, 4.33, 20.03], [4.37, 0.14, 20.13], [3.77, 2.38, 20.08], [6.84, 6.16, 20.28], [1.52, 2.17, 20.33], [4.58, 6.49, 20.38], [2.33, 6.81, 20.45], [8.44, 1.91, 20.58], [-1.31, 4.18, 20.57], [2.19, 0.01, 20.7], [1.74, 5.3, 22.03], [5.26, 7.81, 22.13], [5.17, 0.79, 22.13], [4.05, 5.22, 22.18], [4.38, 3.02, 22.15], [-1.72, 7.25, 22.22], [6.59, 3.36, 22.25], [2.02, 3.09, 22.32], [-0.45, 5.37, 22.37], [7.37, 1.17, 22.43], [-0.78, 8.48, 23.9], [4.41, 6.65, 24.03], [2.05, 6.38, 24.04], [-0.51, 2.14, 24.04], [7.67, 4.21, 24.03], [4.55, 0.06, 24.29], [6.68, 6.26, 24.15], [4.0, 2.47, 24.21], [1.7, 2.02, 24.23], [6.8, 0.18, 24.4], [-1.54, 8.05, 42.98], [0.54, 1.21, 43.23], [5.7, 7.42, 43.24], [1.53, 2.5, 41.7], [2.45, 0.59, 41.52], [-1.72, 6.84, 41.43], [-1.57, 7.83, 39.65], [0.5, 0.95, 39.64], [5.33, 7.23, 39.8], [1.54, 2.23, 38.01], [2.51, 0.36, 38.01], [-2.08, 6.83, 38.01], [-1.47, 7.7, 36.29], [0.62, 0.92, 36.28], [5.22, 7.42, 36.28], [1.54, 2.23, 34.56], [2.51, 0.36, 34.56], [-2.08, 6.83, 34.56], [-1.47, 7.7, 32.83], [0.62, 0.92, 32.83], [5.22, 7.42, 32.83], [1.54, 2.23, 31.11], [2.51, 0.36, 31.1], [-2.08, 6.83, 31.1], [-1.38, 7.64, 29.33], [0.59, 0.88, 29.34], [5.18, 7.39, 29.3], [1.64, 2.17, 27.67], [2.66, 0.44, 28.01], [-1.96, 6.76, 27.54], [-1.53, 7.38, 25.65], [0.89, 0.79, 26.03], [5.34, 7.55, 25.95], [1.52, 5.89, 42.98], [0.54, 7.69, 43.23], [-0.41, 5.26, 43.24], [4.59, 0.34, 41.7], [2.45, 7.08, 41.52], [1.33, 4.68, 41.43], [1.48, 5.67, 39.65], [0.5, 7.43, 39.64], [-0.78, 5.07, 39.8], [4.6, 0.07, 38.01], [2.51, 6.85, 38.01], [0.97, 4.67, 38.01], [1.59, 5.54, 36.29], [0.62, 7.4, 36.28], [-0.9, 5.26, 36.28], [4.6, 0.07, 34.56], [2.51, 6.85, 34.56], [0.97, 4.67, 34.56], [1.59, 5.54, 32.83], [0.62, 7.4, 32.83], [-0.9, 5.26, 32.83], [4.6, 0.07, 31.11], [2.51, 6.85, 31.1], [0.97, 4.67, 31.1], [1.71, 5.44, 29.44], [0.7, 7.31, 29.4], [-1.06, 5.3, 29.38], [1.58, 8.54, 27.71], [2.66, 6.7, 27.5], [0.81, 4.87, 27.75], [1.66, 5.54, 26.01], [0.59, 7.43, 26.08], [-0.59, 5.22, 25.73], [7.63, 1.57, 42.98], [6.65, 3.37, 43.23], [5.7, 0.93, 43.24], [-1.52, 4.66, 41.7], [-0.61, 2.75, 41.52], [7.44, 0.36, 41.43], [7.6, 1.35, 39.65], [6.61, 3.11, 39.64], [5.33, 0.75, 39.8], [-1.52, 4.39, 38.01], [-0.54, 2.52, 38.01], [7.08, 0.35, 38.01], [7.7, 1.22, 36.29], [6.73, 3.08, 36.28], [5.22, 0.94, 36.28], [-1.52, 4.39, 34.56], [-0.54, 2.52, 34.56], [7.08, 0.35, 34.56], [7.7, 1.22, 32.83], [6.73, 3.08, 32.83], [5.22, 0.94, 32.83], [-1.52, 4.39, 31.11], [-0.54, 2.52, 31.1], [7.08, 0.35, 31.1], [7.72, 1.17, 29.35], [6.81, 3.04, 29.36], [5.15, 1.0, 29.37], [-1.32, 4.42, 27.58], [-0.49, 2.5, 27.5], [6.98, 0.44, 27.59], [7.95, 1.08, 25.91], [6.7, 3.07, 25.75], [4.81, 1.14, 26.18], [4.58, 3.73, 42.98], [3.6, 5.53, 43.23], [2.65, 3.09, 43.24], [4.59, 6.82, 41.7], [5.51, 4.92, 41.52], [4.39, 2.52, 41.43], [4.54, 3.51, 39.65], [3.56, 5.27, 39.64], [2.27, 2.91, 39.8], [4.6, 6.55, 38.01], [5.57, 4.69, 38.01], [4.03, 2.51, 38.01], [4.64, 3.38, 36.29], [3.67, 5.24, 36.28], [2.16, 3.1, 36.28], [4.6, 6.55, 34.56], [5.57, 4.69, 34.56], [4.03, 2.51, 34.56], [4.64, 3.38, 32.83], [3.67, 5.24, 32.83], [2.16, 3.1, 32.83], [4.6, 6.55, 31.11], [5.57, 4.69, 31.1], [4.03, 2.51, 31.1], [4.78, 3.34, 29.42], [3.74, 5.19, 29.41], [1.9, 3.18, 29.4], [4.77, 6.44, 27.56], [5.69, 4.61, 27.62], [3.73, 2.87, 27.74], [4.67, 3.22, 26.03], [3.89, 5.19, 25.76], [1.86, 3.4, 25.88]], "largest_force_eV_per_A": 0.007}, "run_times": ["structure search with the learned potential PET-MAD and D3 (232 atoms): 483 s on 16 vCPUs (Intel Xeon).", "r²SCAN+rVV10 potentials and edges of a bulk crystal in our DFT code, 2 runs (6 to 40 atoms): 4 to 9 s each on 16 vCPUs (AMD EPYC).", "HSE06 band edges of a bulk crystal in our DFT code (40 atoms): 12 s on 60 vCPUs (AMD EPYC).", "HSE06 band edges of a bulk crystal in our DFT code (6 atoms): 7 s on 16 vCPUs (AMD EPYC).", "r²SCAN+rVV10 relaxation of a slab in our DFT code, 5 runs (100 to 232 atoms): 76 to 822 s each on 16 vCPUs (AMD EPYC).", "r²SCAN+rVV10 single point of a slab in our DFT code, 2 runs (232 atoms): 354 to 582 s each on 60 vCPUs (Intel Xeon).", "r²SCAN+rVV10 single point of a slab in our DFT code, 3 runs (100 to 132 atoms): 128 to 256 s each on 16 vCPUs (AMD EPYC, Intel Xeon)."]}